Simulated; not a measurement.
{"material": "Fd-3m La₂Hf₂O₇(110) on I-42d CuInS₂(110)", "family": "junctions of semiconductors and insulators", "design": {"substrate": "CuInS2", "film": "La2Hf2O7", "fit": 1}, "method": "One abrupt interface between two stoichiometric slabs in vacuum, at 0 K, with the film strained to the substrate. Indices are on the axes of each space group's standard setting. Each crystal was relaxed beforehand in r²SCAN+rVV10 in VASP. The learned potential PET-MAD ranked its faces and endings, and with D3 chose the arrangement, and but for magnetic metals and some other magnets set the film's thinning and inner displacements and each slab's far face, which DFT holds as they are. r²SCAN+rVV10 in our DFT code (PAW, 480 eV, dipole correction) relaxed up to 6 Å on each side of the interface, and the same atoms of each slab alone, for up to three pairs of endings. The values are those of the pair with the highest work of separation less the cost of its two cuts, which is the potential's less what the bare slabs gain in DFT. Band edges are those of the unstrained bulk crystals in HSE06, plus any spin–orbit shift from r²SCAN in VASP, lined up by the atoms' potentials in each slab's middle, and followed to the interface along any field there.", "check_against_measurements": {"summary": "The valence offsets were compared with published measurements on 103 pairs, whatever face was measured, and the conduction offsets on 40, many of them derived from measured gaps. They were 0.91 and 0.93 eV off (root mean square). Half of the valence offsets were within 0.38 eV, but 19 missed by over 1 eV, and the worst by 3.9 eV. Sorted afterwards, those with a face that is said to be made neutral by a partly filled plane, or with a warning of a field, did no better than predicting no change, and those with a gap of over 6 eV were about 1.2 eV off. The work and the dipole are unchecked. About a fifth of the library was added after this comparison: most of its magnets, ordered alloys and semimetals, every crystal of over 24 atoms, and those with Pr, Nd or a noble gas.", "properties": {"valence offset": {"bar": "missed, with a mean error in a change of 0.92 eV, against a bar of 0.35 and 1.76 for predicting no change", "least_change_taken_as_resolved": "0.95 eV"}, "conduction offset": {"bar": "missed, with a mean error in a change of 0.70 eV, against a bar of 0.35 and 1.42 for predicting no change", "least_change_taken_as_resolved": "0.95 eV"}}}, "known_limit": "Our DFT code often warns that a k-mesh, which is shifted off Γ, lacks the crystal's symmetry. For 107 bulk crystals with that warning, the HSE06 gaps were within 0.1 eV of VASP's. Its effect on the slabs is untested.", "warnings": ["Nothing tests how far the two crystals would react in time, or whether this interface could be grown. Other faces, endings or oxygen contents can give very different values."], "caution": "Some of these results are doubtful; see the notes after them.", "substrate": {"formula": "CuInS2", "space_group": "I-42d", "lattice_lengths_A": [5.497, 5.497, 11.102], "face": "(110)", "cells_in_the_ending": 1, "outer_planes_before_relaxing": "CuInS₂, CuInS₂ at 2.1 Å", "on_the_relaxed_bare_face": "each element's outermost atom lies at a depth of 0.0 Å for S, 0.7 Å for In and 0.8 Å for Cu", "hse06_gap_eV": 1.19, "r2scan_rvv10_gap_without_spin_orbit_coupling_eV": 0.36, "spin_orbit_coupling_included": true, "bare_ionisation_energy_eV": 5.83, "bare_electron_affinity_eV": 4.64}, "film": {"formula": "La2Hf2O7", "space_group": "Fd-3m", "lattice_lengths_A": [10.736, 10.736, 10.736], "face": "(110)", "cells_in_the_ending": 1, "outer_planes_before_relaxing": "O₂, LaHf at 0.3 Å, O₂ at 0.7 Å, La₂Hf₂O₆ at 2.2 Å (the cut goes through a plane of O₄, and leaves it partly filled, with O₂)", "on_the_relaxed_bare_face": "each element's outermost atom lies at a depth of 0.0 Å for O, 0.2 Å for La and 0.3 Å for Hf", "note": "The lattice lengths are the unstrained crystal's, and the bare levels the strained film's.", "hse06_gap_eV": 5.9, "r2scan_rvv10_gap_without_spin_orbit_coupling_eV": 4.76, "spin_orbit_coupling_included": true, "bare_ionisation_energy_eV": 6.74, "bare_electron_affinity_eV": 0.84}, "fit": "1 cell of La₂Hf₂O₇(110) on 2 of CuInS₂(110), with [1-10] along [1-10], in 86.3 Å² and 206 atoms; the film is strained by +3.4% and +2.4% in the plane and −1.9% along its normal", "values": {"valence_offset_eV": -2.7, "conduction_offset_eV": 2.02, "work_of_separation_J_per_m2": 0.74, "shortest_distance_across_A": 2.09, "interface_dipole_eV": -1.78, "alignment": "straddling (type I), with the lower conduction edge in CuInS₂ and the higher valence edge in CuInS₂"}, "standard_errors": {}, "definitions": {"valence_offset_eV": "The film's valence edge less the substrate's.", "conduction_offset_eV": "The film's conduction edge less the substrate's.", "work_of_separation_J_per_m2": "The energy to part the interface into two relaxed slabs, with the film still strained.", "shortest_distance_across_A": "The shortest distance between an atom of the substrate and one of the film.", "interface_dipole_eV": "How far joining raises the film's levels against the substrate's, from where a common vacuum level puts them."}, "search": ["the learned potential PET-MAD, with D3's dispersion, relaxed 32 placings, and has a work of separation of 0.76 J/m² for this one", "CuInS₂ ends, before relaxing and in one cell of its face, in CuInS₂, CuInS₂ at 2.1 Å", "La₂Hf₂O₇ ends, before relaxing and in one cell of its face, in O₂, LaHf at 0.3 Å, O₂ at 0.7 Å, La₂Hf₂O₆ at 2.2 Å (the cut goes through a plane of O₄, and leaves it partly filled, with O₂)"], "other_endings": [], "bonding": "shortest distance across 2.09 Å (O–Cu, the film's atom first); contacts within 1.17 times their covalent radii and 0.7 Å of both atoms' shortest: O–Cu 1.2 per nm² at 2.09 Å, O–In 2.3 per nm² at 2.13–2.27 Å, Hf–S 1.2 per nm² at 2.73 Å, La–S 1.2 per nm² at 2.82 Å", "structure": {"cell_A": [[4.459, 6.368, 0.0], [-9.094, 6.368, 0.0], [0.0, 0.0, 56.0]], "symbols": "S Cu In S S Cu In S S Cu In S S Cu In S S Cu In S S Cu In S S Cu In S S Cu In S S Cu In S S Cu In S S Cu In S S Cu In S S Cu In S S Cu In S S Cu In S S Cu In S S Cu In S S Cu In S S Cu In S S Cu In S S Cu In S S Cu In S S Cu In S S Cu In S O O La Hf O O La La Hf Hf O O O O O O O O O O La La Hf Hf O O O O La La Hf Hf O O O O O O O O O O La La Hf Hf O O O O La La Hf Hf O O O O O O O O O O La La Hf Hf O O O O La La Hf Hf O O O O O O O O O O La La Hf Hf O O O O La La Hf Hf O O O O O O O O La Hf O O", "substrate_atoms": 96, "positions_from_the_learned_potential_A": [[-3.39, 7.21, 7.01], [-0.85, 2.98, 7.69], [1.35, 6.0, 7.62], [1.05, 3.77, 6.89], [-4.75, 10.28, 8.96], [2.06, 3.31, 8.87], [-2.25, 6.4, 9.04], [-6.77, 7.34, 9.18], [1.14, 4.06, 10.86], [-5.69, 6.37, 10.97], [-1.18, 3.18, 10.97], [-3.5, 7.07, 11.1], [-6.91, 7.07, 12.81], [0.0, 0.0, 12.92], [2.23, 3.18, 12.92], [-4.55, 10.44, 13.03], [-3.39, 7.26, 14.75], [-1.16, 3.18, 14.86], [-5.71, 6.37, 14.86], [1.03, 3.89, 14.98], [-4.68, 10.26, 16.7], [-6.86, 9.55, 16.81], [0.0, 0.0, 16.81], [-6.78, 7.26, 16.92], [1.16, 4.07, 18.64], [-5.71, 6.37, 18.75], [-1.16, 3.18, 18.75], [-3.52, 7.07, 18.86], [-6.91, 7.07, 20.58], [0.0, 0.0, 20.7], [-6.86, 9.55, 20.7], [-4.55, 10.44, 20.81], [-3.39, 7.26, 22.53], [-1.16, 3.18, 22.64], [-5.71, 6.37, 22.64], [1.03, 3.89, 22.75], [-4.82, 10.36, 24.33], [2.1, 3.26, 24.74], [-0.05, 0.11, 24.64], [-6.81, 7.31, 24.65], [1.17, 4.12, 26.66], [-5.66, 6.32, 26.41], [-1.2, 3.34, 26.8], [-3.5, 7.06, 26.55], [-6.98, 7.14, 28.07], [-8.94, 6.26, 27.68], [-6.43, 9.46, 28.47], [-4.24, 10.48, 28.06], [-1.08, 0.84, 7.01], [-3.17, 9.35, 7.69], [-5.43, 6.0, 7.62], [-1.27, 10.14, 6.89], [-2.43, 3.92, 8.96], [-4.72, 3.31, 8.87], [-9.03, 6.4, 9.04], [0.01, 7.34, 9.18], [-5.64, 4.06, 10.86], [1.09, 6.37, 10.97], [-3.5, 9.55, 10.97], [3.27, 7.07, 11.1], [-0.13, 7.07, 12.81], [-2.32, 6.37, 12.92], [-4.55, 3.18, 12.92], [-2.23, 4.07, 13.03], [-1.07, 0.89, 14.75], [-3.48, 9.55, 14.86], [1.07, 6.37, 14.86], [-1.29, 10.26, 14.98], [-2.36, 3.89, 16.7], [-0.09, 9.55, 16.81], [-2.32, 6.37, 16.81], [-0.0, 7.26, 16.92], [-5.62, 4.07, 18.64], [1.07, 6.37, 18.75], [-3.48, 9.55, 18.75], [3.26, 7.07, 18.86], [-0.13, 7.07, 20.58], [-2.32, 6.37, 20.7], [-0.09, 9.55, 20.7], [-2.23, 4.07, 20.81], [-1.07, 0.89, 22.53], [-3.48, 9.55, 22.64], [1.07, 6.37, 22.64], [-1.29, 10.26, 22.75], [-2.25, 3.83, 24.54], [-4.42, 3.12, 24.48], [-2.3, 6.28, 24.53], [-0.01, 7.21, 24.71], [-5.52, 4.05, 26.27], [0.8, 6.39, 26.72], [-3.31, 9.45, 26.02], [3.0, 7.22, 26.59], [-0.16, 6.91, 28.7], [-2.36, 6.42, 28.44], [-0.17, 9.28, 28.31], [-2.5, 4.15, 28.76], [-3.16, 7.28, 49.1], [-1.11, 9.95, 49.11], [-5.38, 6.53, 48.88], [-3.0, 9.35, 48.77], [-3.45, 11.38, 48.53], [-5.18, 8.95, 48.55], [-4.25, 3.07, 47.19], [-2.0, 6.18, 47.09], [-4.18, 12.41, 46.97], [-6.35, 9.39, 46.94], [-4.4, 5.57, 47.1], [0.09, 7.14, 47.0], [3.12, 5.03, 46.94], [-7.02, 7.38, 47.21], [-2.45, 8.91, 46.98], [-1.86, 3.76, 47.09], [-3.31, 11.5, 45.47], [-0.62, 1.01, 45.74], [1.14, 3.54, 45.74], [-5.17, 8.86, 45.47], [1.43, 6.24, 45.42], [-5.28, 6.13, 45.1], [-3.08, 9.36, 45.11], [-0.93, 3.09, 45.36], [-2.96, 7.32, 44.84], [-1.09, 5.13, 44.86], [-2.87, 2.54, 44.83], [-1.12, 9.95, 44.84], [-6.55, 9.41, 43.35], [-8.78, 6.23, 43.35], [-2.0, 6.23, 43.35], [-4.23, 3.05, 43.34], [2.55, 5.42, 43.35], [-6.55, 7.04, 43.35], [-3.82, 5.14, 43.34], [-0.17, 7.32, 43.35], [-0.11, 2.54, 43.35], [-3.89, 9.93, 43.35], [-1.06, 5.13, 41.82], [-2.93, 7.33, 41.82], [-1.12, 9.92, 41.82], [-2.88, 2.54, 41.82], [-5.39, 6.23, 41.48], [1.39, 6.23, 41.48], [-0.84, 3.05, 41.48], [-3.16, 9.42, 41.48], [-0.62, 0.96, 41.15], [-3.38, 11.5, 41.15], [-5.2, 8.91, 41.14], [1.2, 3.55, 41.15], [-4.23, 3.05, 39.62], [-2.0, 6.23, 39.62], [-8.78, 6.23, 39.62], [-6.55, 9.41, 39.62], [-4.23, 5.42, 39.62], [0.23, 7.04, 39.62], [2.95, 5.14, 39.62], [-6.95, 7.32, 39.63], [-2.43, 8.9, 39.62], [-1.58, 3.56, 39.62], [-3.38, 11.5, 38.1], [-0.62, 0.96, 38.1], [1.2, 3.55, 38.1], [-5.2, 8.91, 38.1], [1.39, 6.23, 37.76], [-5.39, 6.23, 37.76], [-3.16, 9.41, 37.76], [-0.84, 3.05, 37.76], [-2.94, 7.33, 37.42], [-1.06, 5.13, 37.42], [-2.88, 2.54, 37.42], [-1.12, 9.92, 37.42], [-6.47, 9.46, 36.0], [-8.84, 6.43, 35.94], [-1.95, 6.21, 35.9], [-4.21, 3.0, 35.91], [2.54, 5.45, 35.86], [-6.55, 7.09, 35.93], [-3.83, 5.13, 35.89], [-0.22, 7.35, 35.97], [-0.15, 2.55, 35.85], [-3.92, 9.84, 35.9], [-1.01, 5.12, 34.43], [-2.92, 7.3, 34.37], [-1.1, 9.87, 34.36], [-2.9, 2.52, 34.37], [-5.26, 6.17, 34.14], [1.36, 6.16, 33.82], [-0.95, 3.11, 33.89], [-3.07, 9.33, 34.12], [-0.63, 1.03, 33.57], [-3.3, 11.52, 33.89], [-5.18, 8.84, 33.75], [1.08, 3.55, 33.43], [-4.13, 3.04, 32.21], [-2.05, 6.22, 31.95], [-4.2, 12.43, 32.42], [-6.42, 9.38, 32.34], [-4.37, 5.45, 32.17], [0.02, 7.14, 32.31], [3.12, 5.02, 32.38], [-7.0, 7.35, 32.13], [-2.62, 8.95, 32.17], [-1.87, 3.77, 32.19], [-3.44, 11.42, 30.87], [-5.58, 9.16, 30.47], [-5.63, 6.26, 30.35], [-3.22, 9.43, 30.37], [-3.39, 7.38, 30.07], [-1.31, 10.02, 29.92]], "relaxed_positions_A": [[-3.39, 7.21, 7.01], [-0.85, 2.98, 7.69], [1.35, 6.0, 7.62], [1.05, 3.77, 6.89], [-4.75, 10.28, 8.96], [2.06, 3.31, 8.87], [-2.25, 6.4, 9.04], [-6.77, 7.34, 9.18], [1.14, 4.06, 10.86], [-5.69, 6.37, 10.97], [-1.18, 3.18, 10.97], [-3.5, 7.07, 11.1], [-6.91, 7.07, 12.81], [0.0, 0.0, 12.92], [2.23, 3.18, 12.92], [-4.55, 10.44, 13.03], [-3.39, 7.26, 14.75], [-1.16, 3.18, 14.86], [-5.71, 6.37, 14.86], [1.03, 3.89, 14.98], [-4.68, 10.26, 16.7], [-6.86, 9.55, 16.81], [0.0, 0.0, 16.81], [-6.78, 7.26, 16.92], [1.16, 4.07, 18.64], [-5.71, 6.37, 18.75], [-1.16, 3.18, 18.75], [-3.52, 7.07, 18.86], [-6.91, 7.07, 20.58], [0.0, 0.0, 20.7], [-6.86, 9.55, 20.7], [-4.55, 10.44, 20.81], [-3.39, 7.26, 22.53], [-1.16, 3.18, 22.64], [-5.71, 6.37, 22.64], [1.03, 3.89, 22.75], [-4.79, 10.33, 24.36], [2.12, 3.25, 24.71], [-0.05, 0.09, 24.64], [-6.8, 7.31, 24.65], [1.2, 4.12, 26.63], [-5.64, 6.36, 26.41], [-1.17, 3.34, 26.77], [-3.48, 7.06, 26.59], [-6.97, 7.16, 28.08], [-8.93, 6.29, 27.68], [-6.43, 9.48, 28.48], [-4.25, 10.51, 28.12], [-1.08, 0.84, 7.01], [-3.17, 9.35, 7.69], [-5.43, 6.0, 7.62], [-1.27, 10.14, 6.89], [-2.43, 3.92, 8.96], [-4.72, 3.31, 8.87], [-9.03, 6.4, 9.04], [0.01, 7.34, 9.18], [-5.64, 4.06, 10.86], [1.09, 6.37, 10.97], [-3.5, 9.55, 10.97], [3.27, 7.07, 11.1], [-0.13, 7.07, 12.81], [-2.32, 6.37, 12.92], [-4.55, 3.18, 12.92], [-2.23, 4.07, 13.03], [-1.07, 0.89, 14.75], [-3.48, 9.55, 14.86], [1.07, 6.37, 14.86], [-1.29, 10.26, 14.98], [-2.36, 3.89, 16.7], [-0.09, 9.55, 16.81], [-2.32, 6.37, 16.81], [-0.0, 7.26, 16.92], [-5.62, 4.07, 18.64], [1.07, 6.37, 18.75], [-3.48, 9.55, 18.75], [3.26, 7.07, 18.86], [-0.13, 7.07, 20.58], [-2.32, 6.37, 20.7], [-0.09, 9.55, 20.7], [-2.23, 4.07, 20.81], [-1.07, 0.89, 22.53], [-3.48, 9.55, 22.64], [1.07, 6.37, 22.64], [-1.29, 10.26, 22.75], [-2.26, 3.85, 24.54], [-4.43, 3.15, 24.5], [-2.29, 6.29, 24.54], [-0.01, 7.24, 24.71], [-5.51, 4.08, 26.32], [0.82, 6.38, 26.69], [-3.29, 9.46, 26.08], [3.0, 7.22, 26.58], [-0.15, 6.9, 28.69], [-2.38, 6.44, 28.54], [-0.12, 9.27, 28.33], [-2.44, 4.14, 28.75], [-3.17, 7.26, 49.13], [-1.12, 9.93, 49.14], [-5.38, 6.51, 48.91], [-3.01, 9.33, 48.8], [-3.46, 11.36, 48.56], [-5.18, 8.93, 48.58], [-4.25, 3.05, 47.22], [-2.0, 6.16, 47.13], [-4.19, 12.39, 47.0], [-6.35, 9.37, 46.97], [-4.41, 5.55, 47.13], [0.09, 7.12, 47.03], [3.12, 5.01, 46.98], [-7.02, 7.37, 47.24], [-2.45, 8.89, 47.01], [-1.87, 3.75, 47.12], [-3.31, 11.49, 45.5], [-0.62, 0.99, 45.77], [1.14, 3.52, 45.77], [-5.18, 8.84, 45.5], [1.43, 6.23, 45.45], [-5.29, 6.11, 45.13], [-3.08, 9.34, 45.14], [-0.93, 3.08, 45.39], [-2.97, 7.3, 44.87], [-1.09, 5.12, 44.89], [-2.87, 2.53, 44.87], [-1.13, 9.93, 44.88], [-6.55, 9.4, 43.38], [-8.78, 6.21, 43.38], [-2.0, 6.21, 43.38], [-4.23, 3.03, 43.38], [2.54, 5.4, 43.38], [-6.55, 7.02, 43.38], [-3.83, 5.12, 43.38], [-0.18, 7.31, 43.38], [-0.11, 2.52, 43.38], [-3.9, 9.91, 43.38], [-1.07, 5.12, 41.85], [-2.94, 7.31, 41.86], [-1.13, 9.9, 41.86], [-2.89, 2.53, 41.85], [-5.39, 6.21, 41.52], [1.38, 6.21, 41.51], [-0.84, 3.03, 41.51], [-3.17, 9.4, 41.52], [-0.63, 0.94, 41.18], [-3.39, 11.48, 41.18], [-5.2, 8.89, 41.18], [1.19, 3.53, 41.18], [-4.24, 3.03, 39.65], [-2.01, 6.21, 39.65], [-8.78, 6.21, 39.65], [-6.55, 9.4, 39.65], [-4.24, 5.4, 39.65], [0.23, 7.02, 39.65], [2.95, 5.12, 39.65], [-6.95, 7.31, 39.66], [-2.43, 8.89, 39.65], [-1.58, 3.54, 39.65], [-3.39, 11.48, 38.13], [-0.62, 0.94, 38.13], [1.19, 3.53, 38.13], [-5.2, 8.89, 38.13], [1.38, 6.21, 37.79], [-5.39, 6.21, 37.79], [-3.16, 9.4, 37.79], [-0.85, 3.03, 37.79], [-2.94, 7.31, 37.45], [-1.07, 5.12, 37.46], [-2.88, 2.53, 37.45], [-1.13, 9.9, 37.45], [-6.49, 9.43, 36.02], [-8.84, 6.4, 35.96], [-1.96, 6.19, 35.93], [-4.21, 2.98, 35.94], [2.53, 5.43, 35.89], [-6.56, 7.08, 35.96], [-3.83, 5.11, 35.92], [-0.23, 7.34, 36.01], [-0.16, 2.53, 35.88], [-3.93, 9.83, 35.94], [-1.01, 5.1, 34.47], [-2.92, 7.29, 34.39], [-1.11, 9.85, 34.4], [-2.9, 2.48, 34.41], [-5.29, 6.15, 34.16], [1.37, 6.13, 33.84], [-0.96, 3.09, 33.91], [-3.08, 9.31, 34.15], [-0.63, 1.01, 33.59], [-3.31, 11.5, 33.92], [-5.18, 8.82, 33.79], [1.07, 3.52, 33.44], [-4.2, 3.02, 32.25], [-2.06, 6.19, 32.0], [-4.19, 12.41, 32.44], [-6.41, 9.35, 32.37], [-4.39, 5.43, 32.2], [0.01, 7.11, 32.34], [3.14, 4.98, 32.43], [-6.96, 7.31, 32.19], [-2.59, 8.96, 32.21], [-1.92, 3.77, 32.23], [-3.41, 11.4, 30.91], [-5.52, 9.12, 30.53], [-5.64, 6.22, 30.38], [-3.21, 9.4, 30.39], [-3.37, 7.34, 30.14], [-1.29, 10.0, 29.95]], "largest_force_eV_per_A": 0.031}, "notes_on_the_results": {"warnings": ["In the slab of La₂Hf₂O₇, the elements' potentials have shifted from the bulk's by amounts that differ by 0.33 eV, and their mean places its edges.", "La₂Hf₂O₇'s bare levels, and so the dipole, are those of its partly filled plane, and may be far from a real surface's. So may the line-up, where the crystals hardly bond."]}, "run_times": ["structure search with the learned potential PET-MAD and D3 (206 atoms): 402 s on 16 vCPUs (Intel Xeon).", "r²SCAN+rVV10 potentials and edges of a bulk crystal in our DFT code, 2 runs (8 to 22 atoms): 5 to 9 s each on 16 vCPUs (AMD EPYC).", "HSE06 band edges of a bulk crystal in our DFT code (8 atoms): 9 s on 16 vCPUs (AMD EPYC).", "HSE06 band edges of a bulk crystal in our DFT code (22 atoms): 20 s on 60 vCPUs (AMD EPYC).", "r²SCAN+rVV10 relaxation of a slab in our DFT code, 3 runs (96 to 206 atoms): 122 to 927 s each on 16 vCPUs (AMD EPYC, Intel Xeon).", "r²SCAN+rVV10 single point of a slab in our DFT code, 3 runs (96 to 206 atoms): 51 to 643 s each on 16 vCPUs (AMD EPYC, Intel Xeon)."]}